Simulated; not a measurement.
{"property": "binding of a point defect to a dislocation", "host": "Ru", "host_structure": "hcp", "dislocation": "prismatic ⟨a⟩ edge dislocation", "burgers_vector": "1/3⟨11-20⟩, 2.69 Å long", "line": "[0001]", "glide_plane": "{1-100}", "defect": "Cr in place of Ru", "series": ["Substitutes for Ru, and its vacancy, at the prismatic ⟨a⟩ edge dislocation in Ru, by defect", "Cr in place of Ru at the dislocations of Ru, by dislocation", "Substitutional Cr at the prismatic ⟨a⟩ edge dislocation in hcp elements, by host"], "definition": "The defect's energy in the perfect crystal less that at its best place found at the core, each over the same cell without it, so that a positive value means attraction. The defect is defined by the atoms added and removed, and may take any shape.", "cell": "A periodic cell of 648 atoms, 8.5 Å long along the line, has two straight dislocations of opposite sign. Each lies 21 Å from the nearest other, and the cell was strained to cancel its mean normal stresses across the line, which leaves shear stresses of up to 0.3 GPa. Like dislocations repeat every 37 Å on a glide plane, which makes a split or spread core narrower than a lone one. One dislocation takes the defect.", "method": "Plane-wave PAW DFT in our DFT code, at 0 K, with no vibrations or spin–orbit coupling. Every run has a cutoff of 330 eV (the middle of its fade, and below the program's default for many elements), with our DFT code's larger frozen core for Ru, and Gaussian smearing of 0.25 eV. PBEsol relaxed the structures, at its own lattice. The values in r²SCAN and RPBE are single points on those, scaled to each one's own volume. Each supercell's energy follows our DFT code's search for lower electronic states, magnetic ones included. The reference is a perfect supercell of 256 atoms with the same length along the line. Forces are under 0.02 eV/Å, with the atoms over 11 Å across the line from the defect held, on a 1×1×2 k-mesh that is shifted by a quarter step. Half-shifted meshes of 2×2×7 and 3×3×7 in the two cells, run from the same moments with no new search, change PBEsol's binding by -0.05 eV, which is added to each method's value. They also decide between places within 0.08 eV.", "search": "At the core the learned potential PET-OMat made 47 relaxations, from unlike sites and from random leaps. DFT relaxed 6 structures: the lowest of those and some sites picked for their strain or bonding. The perfect crystal was searched likewise, with 1 in DFT.", "known_errors": "This kind of calculation narrowly missed its check against measurements. r²SCAN gave 9 of 13 bindings within a factor of 1.5 (median error 18%), while H in Al, N in Fe, O in Ta and Ag in Al were 36 to 70% too weak. Differences between like cases had 13 of 16 signs right, but a median error of 53%, where 50% was allowed. That covers only the hosts Al, Fe, Ni, Cu, Ag, Ta and W. In a test with embedded-atom potentials, this cell bound a vacancy 27% more strongly in Mg and 57% more strongly in Zr than a cell over twice as wide. In 5 DFT repeats, a line at least half as long again changed the binding by 0.015 eV (3%) on average. In 11 random cases, a search twice as wide and from another seed changed none by over 0.03 eV (3%). On nine bindings in Al, Cu, Mo and W, eight of them in smaller cells, r²SCAN in VASP differed by 0.012 eV (2%) on average, and by at most 0.035 eV (9%). On 27 in Al, Nb and Ta it differed by 0.029 eV (4%) on average, and most for Fe, whose moments differed too: by 0.12 eV (14%) in Ta, and by 0.23 eV in Nb, where our DFT code found no binding. In 58 tests of r²SCAN, PBEsol and RPBE on small cells, these settings gave forces within 0.5% of those at 600 eV with the default cores.", "binding_energy_eV": {"PBEsol": 0.51, "r²SCAN": 0.46, "RPBE": 0.45}, "agreement": "All find attraction. They span 0.06 eV, or 13% of their mean size.", "by_place": {"about": "PBEsol's binding at each unlike place that it relaxed, on the relaxations' mesh, plus the finer meshes' change of the best place's binding. So the other rows can be 0.1 eV off.", "columns": ["x from the core's middle (Å)", "y", "the clean site's volume (% over the crystal's)", "nearest atoms", "binding (eV)"], "rows": [[-0.8, -1.4, -4.3, "11 Ru at 2.46–2.61 Å", 0.51], [0.4, -0.4, 3.6, "9 Ru at 2.32–2.72 Å", 0.48], [0.5, -3.6, -5.0, "12 Ru at 2.55–2.63 Å", 0.27], [0.6, 2.1, 11.1, "9 Ru at 2.28–2.80 Å", 0.25], [16.1, 0.2, 0.0, "12 Ru at 2.61–2.67 Å", 0.01, "between the dislocations"], [-1.0, 1.2, 21.2, "12 Ru at 2.55–3.15 Å", -0.05]]}, "structures_in_PBEsol": {"about": "Of the main states. Atoms are given in Å from the guest, with z along the line, and at the core y normal to {1-100}. The crystal's nearest neighbours are 2.66 Å apart. A Löwdin charge depends on its basis, and suits only a comparison of the two places.", "clean_core": {"atoms_unlike_the_crystal's_by_common_neighbour_analysis_in_4.25_ang_of_line": {"bcc": 1, "other": 9}}, "at_the_core": {"ang_from_the_core's_middle": 1.6, "side": "the extra half-plane's (compressed)", "clean_site's_Voronoi_volume_percent_over_the_crystal's": -4.3, "nearest_atoms": "11 Ru at 2.46–2.61 Å", "ang_off_its_site": 0.02, "host_atoms_that_moved_over_0.3_bonds": 0, "Lowdin_charge_e": 0.35, "moment_added_to_the_cell_muB": 0.0, "atoms": ["Cr 0.00 0.00 0.00", "Ru -2.46 0.12 0.00", "Ru 2.47 0.07 0.00", "Ru -0.28 2.49 0.00", "Ru 0.01 -1.49 -2.10", "Ru 0.01 -1.49 2.11", "Ru -1.29 -2.24 0.00", "Ru -1.19 0.90 -2.13", "Ru -1.19 0.90 2.13", "Ru 1.22 0.95 2.09", "Ru 1.21 0.96 -2.09", "Ru 1.29 -2.27 0.00", "Ru -2.54 -1.39 -2.12", "Ru -2.54 -1.39 2.12", "Ru 2.55 -1.43 -2.12", "Ru 2.55 -1.43 2.12"]}, "in_the_perfect_crystal": {"nearest_atoms": "12 Ru at 2.60–2.68 Å", "ang_off_its_site": 0.0, "host_atoms_that_moved_over_0.3_bonds": 0, "Lowdin_charge_e": 0.34, "moment_added_to_the_cell_muB": 0.0, "atoms": ["Cr 0.00 0.00 0.00", "Ru -1.32 -0.76 -2.11", "Ru -1.32 -0.76 2.11", "Ru 0.01 1.54 -2.11", "Ru 1.34 -0.76 -2.11", "Ru 1.34 -0.76 2.11", "Ru 0.01 1.54 2.11", "Ru -1.34 2.31 0.00", "Ru 1.33 -2.32 0.00", "Ru -1.33 -2.32 0.00", "Ru -2.67 0.01 0.00", "Ru 1.34 2.31 0.00", "Ru 2.68 0.01 0.00", "Ru 0.01 -3.10 -2.12", "Ru -2.68 1.56 -2.12", "Ru 0.01 -3.10 2.12", "Ru -2.68 1.56 2.12", "Ru 2.69 1.55 -2.12", "Ru 2.69 1.56 2.12"]}}, "run_times": ["PBEsol relaxation of the host alone in the dipole's cell, with a search for lower electronic states, in our DFT code (648 atoms): 195 s on one H200.", "a search of a defect's sites and shapes, with the learned potential PET-OMat, 2 runs (256 to 648 atoms): 68 to 112 s each on 16 vCPUs (AMD EPYC).", "PBEsol relaxation of the defect in the dipole's cell, with a search for lower electronic states, in our DFT code, 6 runs (648 atoms): 124 to 190 s each on one H200.", "PBEsol single point of the host alone in the dipole's cell, on a finer mesh, in our DFT code (648 atoms): 81 s on one H200.", "PBEsol single point of the defect in the dipole's cell, on a finer mesh, in our DFT code, 2 runs (648 atoms): 85 to 87 s each on one H200.", "r²SCAN single point of the defect in the dipole's cell, with a search for lower electronic states, in our DFT code (648 atoms): 180 s on one H200.", "r²SCAN single point of the host alone in the dipole's cell, with a search for lower electronic states, in our DFT code (648 atoms): 259 s on one H200.", "RPBE single point of the defect in the dipole's cell, with a search for lower electronic states, in our DFT code (648 atoms): 116 s on one H200.", "RPBE single point of the host alone in the dipole's cell, with a search for lower electronic states, in our DFT code (648 atoms): 136 s on one H200.", "PBEsol relaxation of the host alone in the perfect supercell, with a search for lower electronic states, in our DFT code (256 atoms): 602 s on 16 vCPUs (AMD EPYC).", "PBEsol relaxation of the defect in the perfect supercell, with a search for lower electronic states, in our DFT code (256 atoms): 567 s on 16 vCPUs (AMD EPYC).", "PBEsol single point of the host alone in the perfect supercell, on a finer mesh, in our DFT code (256 atoms): 25 s on one H200.", "PBEsol single point of the defect in the perfect supercell, on a finer mesh, in our DFT code (256 atoms): 29 s on one H200.", "r²SCAN single point of the defect in the perfect supercell, with a search for lower electronic states, in our DFT code (256 atoms): 559 s on 16 vCPUs (AMD EPYC).", "r²SCAN single point of the host alone in the perfect supercell, with a search for lower electronic states, in our DFT code (256 atoms): 907 s on 16 vCPUs (AMD EPYC).", "RPBE single point of the defect in the perfect supercell, with a search for lower electronic states, in our DFT code (256 atoms): 518 s on 16 vCPUs (AMD EPYC).", "RPBE single point of the host alone in the perfect supercell, with a search for lower electronic states, in our DFT code (256 atoms): 582 s on 16 vCPUs (AMD EPYC)."]}